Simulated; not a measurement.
{"material": "Pm-3n Nb₃Au(100) on Fd-3m C(100)", "family": "metals on semiconductors and insulators", "design": {"substrate": "C", "film": "Nb3Au", "fit": 1}, "method": "One abrupt interface between two stoichiometric slabs in vacuum, at 0 K, with the film strained to the substrate. Indices are on the axes of each space group's standard setting. Each crystal was relaxed beforehand in r²SCAN+rVV10 in VASP. The learned potential PET-MAD ranked its faces and endings, and with D3 chose the arrangement, and but for magnetic metals and some other magnets set the film's thinning and inner displacements and each slab's far face, which DFT holds as they are. r²SCAN+rVV10 in our DFT code (PAW, 480 eV, dipole correction) relaxed up to 6 Å on each side of the interface, and the same atoms of each slab alone, for up to three pairs of endings. The values are those of the pair with the highest work of separation less the cost of its two cuts, which is the potential's less what the bare slabs gain in DFT. Band edges are those of the unstrained bulk crystals in HSE06, plus any spin–orbit shift from r²SCAN in VASP, lined up by the atoms' potentials in each slab's middle, and followed to the interface along any field there.", "check_against_measurements": {"summary": "The barriers were compared with published measurements on 249 pairs, whatever face was measured and with a pair's two barriers related by its measured gap, and were 0.45 eV off for electrons and 0.53 for holes (root mean square), with the largest misses on wide gaps. Their differences between two substrates under one metal beat predicting none, though for electrons only narrowly without the gaps of over 5 eV, but those between two metals on one substrate didn't: they were 0.44 eV off against 0.38, though 70% of those measured at 0.2 eV or more had the right sign. The works were compared with those of 62 pairs, mostly from liquid drops on ceramics or glass and then raised by 28% (the median by which the solid metals' calculated surface energies exceed their liquids' measured surface tensions), and were 0.76 J/m² too high on average, most of all on nitrides, SiC and diamond, and their differences were worse than predicting none (1.04 against 0.54 J/m²). The dipole is unchecked. Where two metals' barriers were calculated to differ by 0.65 eV or more, the measured difference was typically a third of that, so a ranking of metals is the calculation's, and may not hold in real contacts. The 25 electron barriers that were calculated at 0.6 eV or less, with 1.5 eV or more for holes, were 0.5 eV too low on average. About a fifth of the library was added after this comparison: most of its magnets, ordered alloys and semimetals, every crystal of over 24 atoms, and those with Pr, Nd or a noble gas. Eleven electron barriers with those metals, seven of them Cr's, were then 0.77 eV off, or 0.43 without Cr on BN, which was 2.2 eV too low. Three more were stopped unfinished.", "properties": {"electron barrier": {"bar": "missed, with an error in a change of substrate of 0.63 eV, against a bar of 0.40 and 1.31 for predicting no change", "least_change_taken_as_resolved": "0.65 eV"}, "hole barrier": {"bar": "missed, with an error in a change of substrate of 0.80 eV, against a bar of 0.40 and 1.71 for predicting no change", "least_change_taken_as_resolved": "0.8 eV"}}, "failed": {"a barrier's change between two metals on one substrate": "an error of 0.44 eV, against a bar of 0.40 and 0.38 for predicting no change", "work of separation": "an error in a change of 1.04 J/m², against a bar of 0.45 and 0.54 for predicting no change"}}, "known_limit": "Against measurements of liquid metals on crystals with a gap, this method's works of separation did worse than predicting no change. They are those of ideal, clean faces, and can be many times the measured ones, above all on diamond, SiC and nitrides. Our DFT code often warns that a k-mesh, which is shifted off Γ, lacks the crystal's symmetry. For 107 bulk crystals with that warning, the HSE06 gaps were within 0.1 eV of VASP's. Its effect on the slabs is untested.", "warnings": ["Nothing tests how far the two crystals would react in time, or whether this interface could be grown. Other faces, endings or oxygen contents can give very different values."], "caution": "Some of these results are doubtful; see the notes after them.", "substrate": {"formula": "C", "space_group": "Fd-3m", "lattice_lengths_A": [3.559, 3.559, 3.559], "face": "(100)", "cells_in_the_ending": 1, "outer_planes_before_relaxing": "C, C at 0.9 Å, C at 1.8 Å, C at 2.7 Å", "hse06_gap_eV": 5.3, "r2scan_rvv10_gap_without_spin_orbit_coupling_eV": 4.34, "spin_orbit_coupling_included": false, "bare_ionisation_energy_eV": 6.67, "bare_electron_affinity_eV": 1.37}, "film": {"formula": "Nb3Au", "space_group": "Pm-3n", "lattice_lengths_A": [5.203, 5.203, 5.203], "face": "(100)", "cells_in_the_ending": 1, "outer_planes_before_relaxing": "Nb, Nb₂Au at 1.3 Å, Nb at 2.6 Å", "on_the_relaxed_bare_face": "each element's outermost atom lies at a depth of 0.0 Å for Nb and 1.0 Å for Au", "note": "The lattice lengths are the unstrained crystal's, and the bare levels the strained film's.", "bare_work_function_eV": 3.69}, "fit": "1 cell of Nb₃Au(100) on 4 of C(100), with [001] along [011], in 25.3 Å² and 92 atoms; the film is strained by −3.3% and −3.3% in the plane and +2.4% along its normal", "values": {"electron_barrier_eV": 3.7, "hole_barrier_eV": 1.61, "work_of_separation_J_per_m2": 5.25, "shortest_distance_across_A": 2.36, "interface_dipole_eV": -1.38}, "standard_errors": {}, "definitions": {"electron_barrier_eV": "The substrate's conduction edge less the Fermi level.", "hole_barrier_eV": "The Fermi level less the substrate's valence edge.", "work_of_separation_J_per_m2": "The energy to part the interface into two relaxed slabs, with the film still strained.", "shortest_distance_across_A": "The shortest distance between an atom of the substrate and one of the film.", "interface_dipole_eV": "How far joining raises the film's levels against the substrate's, from where a common vacuum level puts them."}, "search": ["the learned potential PET-MAD, with D3's dispersion, relaxed 32 placings of 2 pairs of endings, and has a work of separation of 5.06 J/m² for this one", "C ends, before relaxing and in one cell of its face, in C, C at 0.9 Å, C at 1.8 Å, C at 2.7 Å", "Nb₃Au ends, before relaxing and in one cell of its face, in Nb, Nb₂Au at 1.3 Å, Nb at 2.6 Å", "the far face of C, away from the interface, is capped with hydrogen, which the count of atoms includes"], "other_endings": [], "bonding": "shortest distance across 2.36 Å (Nb–C, the film's atom first); contacts within 1.17 times their covalent radii and 0.7 Å of both atoms' shortest: Nb–C 43.4 per nm² at 2.36–2.80 Å", "structure": {"cell_A": [[5.033, 0.0, 0.0], [0.0, 5.033, 0.0], [0.0, 0.0, 40.32]], "symbols": "C C C C C C C C C C C C C C C C H H C C C C C C C C C C C C C C C C H H C C C C C C C C C C C C C C C C H H C C C C C C C C C C C C C C C C H H Nb Nb Au Nb Nb Nb Au Nb Nb Nb Au Nb Nb Nb Au Nb Nb Nb Au Nb", "substrate_atoms": 72, "positions_from_the_learned_potential_A": [[0.15, 1.26, 7.58], [5.03, 0.0, 8.41], [1.26, 0.0, 9.31], [1.26, 1.26, 10.19], [5.03, 1.26, 11.08], [0.0, 0.0, 11.97], [1.26, 0.0, 12.86], [1.26, 1.26, 13.75], [0.0, 1.26, 14.64], [0.0, 0.0, 15.53], [1.26, 0.0, 16.42], [1.27, 1.26, 17.3], [5.03, 1.26, 18.15], [5.03, 0.0, 18.98], [1.16, 0.0, 19.96], [0.84, 1.26, 20.82], [4.79, 1.26, 6.56], [1.15, 1.26, 7.33], [0.15, 3.78, 7.58], [5.03, 2.52, 8.41], [1.26, 2.52, 9.31], [1.26, 3.77, 10.19], [5.03, 3.77, 11.08], [0.0, 2.52, 11.97], [1.26, 2.52, 12.86], [1.26, 3.77, 13.75], [0.0, 3.77, 14.64], [0.0, 2.52, 15.53], [1.26, 2.52, 16.42], [1.26, 3.77, 17.3], [5.03, 3.77, 18.15], [5.03, 2.52, 19.01], [1.17, 2.52, 20.01], [0.83, 3.78, 20.82], [4.79, 3.78, 6.56], [1.15, 3.77, 7.33], [2.66, 1.26, 7.58], [2.51, 0.0, 8.41], [3.77, 0.0, 9.31], [3.78, 1.26, 10.19], [2.52, 1.26, 11.08], [2.52, 0.0, 11.97], [3.77, 0.0, 12.86], [3.77, 1.26, 13.75], [2.52, 1.26, 14.64], [2.52, 0.0, 15.53], [3.77, 0.0, 16.42], [3.77, 1.26, 17.3], [2.52, 1.26, 18.24], [2.52, 0.0, 19.13], [3.87, 0.0, 19.96], [4.19, 1.26, 20.82], [2.27, 1.26, 6.56], [3.67, 1.26, 7.33], [2.66, 3.78, 7.58], [2.51, 2.52, 8.41], [3.77, 2.52, 9.31], [3.78, 3.77, 10.19], [2.52, 3.77, 11.08], [2.52, 2.52, 11.97], [3.77, 2.52, 12.86], [3.77, 3.77, 13.75], [2.52, 3.77, 14.64], [2.52, 2.52, 15.53], [3.77, 2.52, 16.42], [3.77, 3.77, 17.3], [2.52, 3.77, 18.24], [2.52, 2.52, 19.18], [3.86, 2.52, 20.01], [4.2, 3.77, 20.82], [2.27, 3.78, 6.56], [3.67, 3.77, 7.33], [5.03, 3.84, 33.6], [5.03, 1.2, 33.6], [2.52, 2.52, 33.76], [2.52, 0.0, 32.52], [1.27, 2.52, 31.12], [3.76, 2.52, 31.12], [5.03, 5.03, 31.03], [2.51, 0.0, 29.81], [5.02, 3.79, 28.45], [5.03, 1.25, 28.45], [2.51, 2.52, 28.45], [2.51, 0.0, 27.14], [1.27, 2.51, 25.86], [3.76, 2.51, 25.86], [5.03, 5.03, 25.74], [2.51, 5.03, 24.51], [5.03, 3.78, 22.98], [5.03, 1.25, 22.98], [2.51, 2.51, 23.3], [2.51, 5.03, 21.9]], "relaxed_positions_A": [[0.15, 1.26, 7.58], [5.03, 0.0, 8.41], [1.26, 0.0, 9.31], [1.26, 1.26, 10.19], [5.03, 1.26, 11.08], [0.0, 0.0, 11.97], [1.26, 0.0, 12.86], [1.26, 1.26, 13.75], [0.0, 1.26, 14.64], [0.0, 0.0, 15.53], [1.26, 0.0, 16.42], [1.26, 1.26, 17.31], [5.03, 1.26, 18.15], [5.03, -0.0, 18.98], [1.16, -0.0, 19.97], [0.82, 1.25, 20.83], [4.79, 1.26, 6.56], [1.15, 1.26, 7.33], [0.15, 3.78, 7.58], [5.03, 2.52, 8.41], [1.26, 2.52, 9.31], [1.26, 3.77, 10.19], [5.03, 3.77, 11.08], [0.0, 2.52, 11.97], [1.26, 2.52, 12.86], [1.26, 3.77, 13.75], [0.0, 3.77, 14.64], [0.0, 2.52, 15.53], [1.26, 2.52, 16.42], [1.27, 3.77, 17.31], [5.04, 3.77, 18.15], [5.03, 2.52, 19.02], [1.17, 2.52, 20.03], [0.82, 3.78, 20.83], [4.79, 3.78, 6.56], [1.15, 3.77, 7.33], [2.66, 1.26, 7.58], [2.51, 0.0, 8.41], [3.77, 0.0, 9.31], [3.78, 1.26, 10.19], [2.52, 1.26, 11.08], [2.52, 0.0, 11.97], [3.77, 0.0, 12.86], [3.77, 1.26, 13.75], [2.52, 1.26, 14.64], [2.52, 0.0, 15.53], [3.77, 0.0, 16.42], [3.76, 1.26, 17.31], [2.51, 1.27, 18.25], [2.51, -0.0, 19.15], [3.88, 0.0, 19.97], [4.21, 1.25, 20.83], [2.27, 1.26, 6.56], [3.67, 1.26, 7.33], [2.66, 3.78, 7.58], [2.51, 2.52, 8.41], [3.77, 2.52, 9.31], [3.78, 3.77, 10.19], [2.52, 3.77, 11.08], [2.52, 2.52, 11.97], [3.77, 2.52, 12.86], [3.77, 3.77, 13.75], [2.52, 3.77, 14.64], [2.52, 2.52, 15.53], [3.77, 2.52, 16.42], [3.77, 3.77, 17.31], [2.52, 3.77, 18.25], [2.52, 2.52, 19.21], [3.87, 2.52, 20.03], [4.21, 3.78, 20.83], [2.27, 3.78, 6.56], [3.67, 3.77, 7.33], [5.04, 3.83, 33.72], [5.04, 1.2, 33.72], [2.52, 2.51, 33.88], [2.52, -0.0, 32.65], [1.27, 2.51, 31.24], [3.77, 2.51, 31.24], [5.04, 5.03, 31.15], [2.52, -0.0, 29.93], [5.03, 3.79, 28.58], [5.03, 1.25, 28.57], [2.52, 2.51, 28.58], [2.52, -0.0, 27.23], [1.28, 2.52, 25.99], [3.75, 2.52, 25.99], [5.03, 5.03, 25.82], [2.52, 5.03, 24.58], [5.03, 3.82, 23.05], [5.03, 1.21, 23.05], [2.52, 2.52, 23.43], [2.52, 5.03, 21.95]], "largest_force_eV_per_A": 0.165}, "notes_on_the_results": {"warnings": ["Alone, the slab of C has states deep in its gap, as a face that isn't fully reconstructed does. Its bare levels, the dipole and the work may therefore be far from a real surface's, and so may the line-up where the crystals hardly bond."]}, "run_times": ["structure search with the learned potential PET-MAD and D3 (92 atoms): 269 s on 16 vCPUs (Intel Xeon).", "r²SCAN+rVV10 potentials and edges of a bulk crystal in our DFT code (2 atoms): 7 s on 16 vCPUs (AMD EPYC).", "HSE06 band edges of a bulk crystal in our DFT code (2 atoms): 4 s on 16 vCPUs (AMD EPYC).", "r²SCAN+rVV10 relaxation of a slab in our DFT code, 5 runs (20 to 92 atoms): 83 to 518 s each on 16 vCPUs (Intel Xeon).", "r²SCAN+rVV10 single point of a slab in our DFT code, 3 runs (20 to 92 atoms): 25 to 152 s each on 16 vCPUs (Intel Xeon)."]}